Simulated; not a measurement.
{"title": "A molecule breaks one of a surface atom's bonds (the etchant: HF; the proton's relay: NH₃; the surface: amorphous Si₃N₄ with 4.3 F and 4.3 NH per nm²; the site: 2; the bond: to *N (a back bond); the atom's end groups: F₃; the atom's bonds to the solid: 1; the earlier steps: 2 × HF)", "sort": "a molecule breaks one of a surface atom's bonds", "series": [{"series": "A molecule breaks one of a surface atom's bonds (the etchant: HF; the surface: amorphous Si₃N₄ with 4.3 F and 4.3 NH per nm²; the site: 2; the bond: to *N (a back bond); the atom's end groups: F₃; the atom's bonds to the solid: 1; the earlier steps: 2 × HF)", "what_changes": "the proton's relay", "here": "NH₃"}, {"series": "A molecule breaks one of a surface atom's bonds (the etchant: HF; the proton's relay: NH₃; the atom's end groups: F₃; the atom's bonds to the solid: 1; the earlier steps: 2 × HF; the kind of bond: one to the solid)", "what_changes": "the surface and its site", "here": "amorphous Si₃N₄ with 4.3 F and 4.3 NH per nm²; site 2; (*N)SiF₃; bond to *N (a back bond)"}, {"series": "A molecule breaks one of a surface atom's bonds (the etchant: HF; the proton's relay: NH₃; the surface: amorphous Si₃N₄ with 4.3 F and 4.3 NH per nm²; the site: 2; the atom's end groups at first: F; the kind of bond: one to the solid; the earlier steps' gas: HF)", "what_changes": "the number of earlier steps on that atom, and where an atom has unlike bonds the one that breaks", "here": "2, (*N)SiF₃, bond to *N (a back bond)"}], "method": "The structures were to be converged with r²SCAN+rVV10 on a slab, in VASP 6.6.1, after any search for them with a learned potential.", "no_result": "The potential found no product of an earlier step that holds together. ", "run_times": ["search for the lowest product with the learned potential PET-MAD and D3(BJ), 2 runs (97 atoms): 354 to 442 s each on 16 vCPUs (AMD EPYC, Intel Xeon)."]}